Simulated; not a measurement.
{"property": "structure and energy of a dislocation's core", "host": "InAs", "host_structure": "zinc-blende", "dislocation": "Frank partial of vacancy type", "burgers_vector": "1/3⟨111⟩, 3.53 Å long", "line": "⟨110⟩", "fault_plane": "{111}", "form": "In core: a bonding that the learned potential proposed, split or spread over 8 Å; As core: a bonding that the learned potential proposed, split or spread over 14 Å", "series": "The Frank partial of vacancy type by host and by form, and the dislocations of InAs.", "cell": "A periodic cell of 308 atoms, 8.6 Å long along the line, has two straight dislocations of opposite sign, joined by a ribbon of intrinsic stacking fault. Each lies 16 Å from the nearest other, and the cell was strained to cancel its mean stress, except along the line. The two cores are chemically unlike, and can carry opposite charges, which shifts each one's electrostatic potential.", "method": "Plane-wave PAW DFT, at 0 K, with no vibrations or spin–orbit coupling. Every run has a cutoff of 330 eV (the middle of its fade, and below the program's default for many elements), with the DFT code's larger frozen core for As, and Gaussian smearing of 0.01 eV. r²SCAN relaxed the structures, at its own lattice. The values in HSE06 and LAK are single points on those, scaled for LAK to its own volume. Each supercell's energy follows the DFT code's search for lower electronic states, magnetic ones included. Forces are under 0.005 eV/Å on a 1×1×2 k-mesh that is shifted by a quarter step. The final energies and bands are on Γ-centred meshes, of 1×1×6 in r²SCAN and LAK, and 1×1×4 in HSE06.", "search": "Classical potentials, fitted to other crystals of this sort or to this one, relaxed 7346 starts from elasticity, some after heating. DFT relaxed 3 of their low or well-known forms. The learned potential PET-MAD then relaxed 640 random leaps from the lowest, and DFT relaxed 5 of its other forms. Any that then split widely, glided or reacted with its partner is left out, though it may be lower. Only neutral, stoichiometric cells of this period were tried.", "definition": "Energies are for each Å of one dislocation, as the mean of the two. The excess is over the same atoms in the perfect crystal, and depends on this cell. The core's energy is that less the array's anisotropic elastic energy and the fault's, such that a lone dipole of width d along x has 2 E_core + 2 K ln(d/b) + γd. So it depends on the choice of b as the core's radius. The excess volume is the cell's over the crystal's for the same atoms, at the crystal's length along the line. Forms are compared by the core's energy, with r²SCAN's elastic and fault energies in every method.", "known_errors": "This kind of calculation missed its check against measurements. Only 4 of 11 HSE06 level depths were within a factor of 1.5 (median error 61%), and those of partials in CdTe, ZnSe and GaN, which charge each other in these cells, were 680–850% too deep. r²SCAN matched 9 of 11 imaged forms, no better than guessing, missing AlN's edge and GaN's mixed core. Two spacings in CdTe were 1% and 11% too wide. Energies and bond lengths are unchecked. For the lowest forms of 12 partials and Lomer dislocations, a cell with 1.8 times the atoms changed the core's energy by 0.005 eV/Å (2%) on average, and the array's HSE06 gap by 0.05 eV (5%). Split and metallic cores can change several times as much. In 19 random cases, twice as many leaps from another seed found a lower form twice, by up to 0.015 eV/Å (4%), and once missed the first search's, by 0.07 eV/Å (12%). In 58 tests of r²SCAN, PBEsol and RPBE on small cells, these settings gave forces within 0.5% of those at 600 eV with the default cores.", "doubts": ["Some of these results are doubtful; see the notes after them."], "excess_energy_eV_per_ang": {"r²SCAN": 0.699, "HSE06": 0.705, "LAK": 0.748}, "agreement": "They span 0.049 eV/Å, or 7% of their mean size.", "in_r²SCAN": {"core_energy_eV_per_ang": 0.578, "elastic_energy_eV_per_ang": 0.103, "prefactor_K_eV_per_ang": 0.261, "fault_energy_mJ_per_m2": 26, "excess_volume_ang3_per_ang": 2.6, "crystal": {"lattice_ang": {"a": 6.11}, "stiffness_GPa": {"C11": 83, "C12": 45, "C44": 38}}}, "forms": {"energy_over_r²SCAN's_lowest_form_eV_per_ang": {"In core: a bonding that the learned potential proposed, split or spread over 8 Å; As core: a bonding that the learned potential proposed, split or spread over 14 Å": {"r²SCAN": 0.0, "HSE06": 0.0, "LAK": 0.0}, "In core: 5/7 ring, with every atom fourfold; As core: another bonding, which relaxed from the start '5/7 ring, with every atom fourfold' (rings as seen along the line)": {"r²SCAN": 0.059, "HSE06": 0.075, "LAK": 0.056}}, "agreement": "No method puts another form more than 0.005 eV/Å below r²SCAN's lowest.", "caution": "Some of these results are doubtful; see the notes after them.", "notes_on_the_results": {"caution": ["The forms' two cores ended from 24 to 27 Å apart along x. The elastic term makes up for that only roughly: one 60° core of Si differed by 0.06 eV/Å (18%) between 17 and 21 Å."]}}, "Kohn_Sham_levels": {"about": "In eV above the perfect crystal's valence edge, as the potential at the atoms farthest from the cores places it, and at the mesh's k-points. They include the shifts from the array's strain and its fault. Where has_gap is false, bands overlap or are partly filled. bands has up to four filled and four empty ones that reach into the gap (in a magnetic cell each is one spin's), each as its lowest and highest level, its filling, and at its end nearest mid-gap its shares within 2.3 bonds of the In core and the As core (where an even spread gives 0.11).", "r²SCAN": {"crystal's_gap": 0.08, "highest_filled_level": 0.33, "lowest_empty_level": 0.33, "has_gap": false}, "HSE06": {"crystal's_gap": 0.36, "highest_filled_level": 0.4, "lowest_empty_level": 0.54, "has_gap": true, "bands": [[0.0, 0.06, 1.0, 0.52, 0.16], [0.33, 0.4, 1.0, 0.01, 0.86]]}, "LAK": {"crystal's_gap": 0.26, "highest_filled_level": 0.47, "lowest_empty_level": 0.47, "has_gap": false}}, "structure_in_r²SCAN": {"about": "z is along the line, and y normal to {111}. The atoms nearest to a core are given as element, x, y and z in Å from its middle, and Löwdin charge in e (less the cell's mean). Atoms count as bonded within 1.2 times the crystal's bond, and like ones that share no unlike neighbour within 1.22 times their covalent radii's sum and 1.4 bonds (1.5 if both lack a neighbour). A core is named after the element of most of its oddly bonded atoms.", "cell_ang": [[22.6, -22.95, -2.33], [21.9, 22.95, 2.3], [0.0, 0.0, 8.64]], "In core": {"period_ang": 8.64, "in_8.64_ang_of_line": {"rings_of_3_4_5_or_7_atoms": {"5": 5, "7": 5}, "atoms_without_their_four_usual_neighbours": {"In bonded to 2 As and 1 In": 2, "In bonded to 3 As and 1 In": 4}}, "shortest_and_longest_bonds_ang": {"In–As": [2.59, 2.76], "In–In": [2.79, 2.83]}, "least_and_greatest_bond_angle_deg": [88, 145], "least_and_greatest_Voronoi_volume_percent_over_the_crystal's": [-6.0, 19.1], "electron's_potential_energy_around_it_over_the_far_atoms'_eV": 0.06, "atoms": ["In -0.94 -0.15 7.41 0.24", "In -0.95 -0.14 3.04 0.22", "As -0.49 2.26 6.57 -0.26", "As -0.49 2.27 2.23 -0.25", "In 0.16 -2.36 4.31 0.14", "In 0.16 -2.38 0.04 0.14", "As 1.59 -2.83 6.46 -0.26", "As 1.63 -2.90 2.15 -0.26", "As -3.30 -0.81 6.47 -0.29", "As -3.33 -0.77 2.14 -0.29", "In 2.02 2.77 5.82 0.14", "In 2.01 2.79 2.99 0.14", "In -1.76 3.19 4.40 0.26", "In -1.72 3.25 0.07 0.27", "In 3.98 -1.47 6.46 0.29", "In 3.98 -1.47 2.15 0.29", "As 4.11 1.28 2.18 -0.28", "As 4.14 1.27 6.52 -0.28", "As -1.95 -4.03 4.36 -0.29", "As -1.94 -4.07 0.09 -0.29", "In -4.53 0.06 4.32 0.26", "In -4.53 0.07 8.60 0.26", "In -3.31 -3.37 2.22 0.25", "In -3.27 -3.42 6.56 0.26"]}, "As core": {"period_ang": 8.64, "in_8.64_ang_of_line": {"rings_of_3_4_5_or_7_atoms": {"5": 8, "7": 4}, "atoms_without_their_four_usual_neighbours": {"As bonded to 1 As and 3 In": 6, "As bonded to 3 In": 1, "In bonded to 5 As": 1}}, "shortest_and_longest_bonds_ang": {"In–As": [2.58, 3.01], "As–As": [2.5, 2.52]}, "least_and_greatest_bond_angle_deg": [69, 147], "least_and_greatest_Voronoi_volume_percent_over_the_crystal's": [-6.8, 10.1], "electron's_potential_energy_around_it_over_the_far_atoms'_eV": -0.04, "atoms": ["As 0.36 -0.32 1.84 -0.26", "As 0.67 -0.96 6.36 -0.26", "In -0.94 1.20 6.24 0.25", "In 0.07 -1.93 3.94 0.28", "As 0.27 1.95 4.09 -0.32", "In 0.06 -2.16 8.64 0.22", "In -1.12 2.30 1.93 0.27", "In 2.96 0.22 2.11 0.27", "As -0.27 3.01 8.05 -0.11", "In 3.13 0.13 6.41 0.29", "As -3.48 0.86 2.13 -0.27", "As -3.56 0.72 6.47 -0.27", "As -2.46 -2.91 4.25 -0.28", "As -2.51 -2.98 8.57 -0.27", "In -3.68 -1.88 2.10 0.29", "In -3.72 -1.95 6.42 0.28", "In 2.16 3.70 4.37 0.24", "As 1.86 -3.89 3.30 -0.13", "In 2.30 3.65 8.58 0.26", "As 1.91 -3.96 0.80 -0.13", "As 3.38 2.83 2.17 -0.27", "As 4.37 -0.60 4.21 -0.27", "As 4.38 -0.58 8.63 -0.28", "As 3.47 2.75 6.44 -0.27"]}}, "notes_on_the_results": {"doubts": ["In r²SCAN this cell has little or no gap, so its energy and structure may depend on the few k-points along the line, and a hybrid's gap or moments there can be false.", "A core is split or spread over 14 Å, so its parts lie nearer to the other dislocation than its middle does, and its energy depends on this cell more than a compact one's."]}, "run_times": ["r²SCAN relaxations of a clean dipole's atoms and cell, in the DFT code, 6 runs (308 to 312 atoms): 62 to 82 s each on one H200.", "r²SCAN single point of a clean dipole, with a search for lower electronic states, in the DFT code (308 atoms): 102 s on one H200.", "HSE06 single point of a clean dipole, with a search for lower electronic states, in the DFT code (308 atoms): 67 s on one H200.", "LAK single point of a clean dipole, with a search for lower electronic states, in the DFT code (308 atoms): 132 s on one H200.", "r²SCAN relaxations of the stacking fault alone, in the DFT code (12 atoms): 126 s on 8 vCPUs (AMD EPYC).", "a search for other forms of the cores, with the learned potential PET-MAD, 4 runs (308 to 312 atoms): 299 to 621 s each on 16 vCPUs (AMD EPYC, Intel Xeon).", "r²SCAN single point of the perfect supercell, with a search for lower electronic states, in the DFT code (336 atoms): 34 s on one H100.", "HSE06 single point of the perfect supercell, with a search for lower electronic states, in the DFT code (336 atoms): 48 s on one H200.", "LAK single point of the perfect supercell, with a search for lower electronic states, in the DFT code (336 atoms): 39 s on one H200.", "r²SCAN relaxations of a clean dipole's atoms and cell, in the DFT code (308 atoms): 70 s on one H100."]}